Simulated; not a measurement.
{"property": "energy of slip along a plane", "host": "Cu3Au", "host_structure": "L1₂", "slip": "slip by 1/2[1 -1 0] on (1 1 1)", "condition": "−2% of biaxial strain", "series": ["The slip by 1/2[1 -1 0] on (1 1 1) in L1₂ Cu3Au, by biaxial strain"], "definition": "It's the generalised stacking-fault energy: the excess over the perfect crystal, for each unit of area, as the crystal above a plane slips on that below. Its highest value is the unstable fault energy, and isn't a dislocation's Peierls barrier. On the straight path the atoms and the cell relax only along the normal. On the free path they also relax sideways, at right angles to the vector. No atom relaxes along the vector, and the plane keeps its smallest cell, so a lower route may exist. Where the plane has unlike gaps between its layers of atoms, the curve is for one of them, which the structure shows. The strain lies in the fault's plane, and the crystal is free along the normal.", "method": "r²SCAN in our DFT code, with plane waves and PAW, in a leaning periodic cell of 40 atoms with no vacuum, and one slip plane in its 22 Å. The learned potential PET-MAD mapped 99 shifts, up to 0.9 Å to either side of the straight path, in the unstrained neutral crystal. Its lowest route gave the free path's starts. The plane waves faded out smoothly about a cutoff of 450 eV, with Gaussian smearing of 0.2 eV, and energies are taken to zero width. It was relaxed on 11×11×3 k-points, and its energy is on 16×16×4. Our DFT code's search for lower electronic states ran on each final structure, on the coarser mesh, and included magnetic ones. PBEsol, RPBE and LDA repeated the highest points and the end as single points on r²SCAN's structures, at 360, 360 and 360 eV. The structures were scaled by 0.994 for PBEsol, 1.024 for RPBE and 0.983 for LDA, which brings the pure host to that functional's own volume. As one of a random few per cent, r²SCAN's single points were repeated in VASP 6.6.1, at 520 eV and from our DFT code's moments, on the coarser mesh and with our DFT code's change to the finer one added. There is no spin–orbit coupling, and no vibration or temperature. Neighbours are listed out to 3.22 Å, or to 1.22 times the nearest one's distance if that is more.", "known_errors": "The energy of slip hasn't been checked against measurements. Cells half as long again moved six curves' tops by 0.3% on average. A search on a wider grid, with about four times the points, found no lower unbroken path for any of 20 curves drawn at random. The effect of strain or of carriers hasn't been checked against measurements.", "geometry_r2SCAN": {"vector_in_the_printed_cells_ang": [-1.294, 2.241, 0.0], "its_length_ang": 2.588, "gap_between_the_atomic_planes_ang": 2.193}, "straight_path": {"highest_energy_mJ_per_m2": {"r2SCAN": 457, "PBEsol": 486, "RPBE": 380, "LDA": 507, "r2SCAN in VASP": 449}, "agreement": "The methods agree on the sign. They span 127, or 28% of their mean size.", "its_share_of_the_vector": 0.53, "steepest_slope_r2SCAN_GPa": 5.42, "curve_r2SCAN": {"share_of_the_vector": [0.1, 0.2, 0.3, 0.4, 0.5, 0.53, 0.6, 0.7, 0.8, 0.9, 1.0], "energy_mJ_per_m2": [52.6, 178, 313, 411, 455, 457, 442, 376, 269, 157, 107], "restoring_stress_GPa": [3.85, 5.41, 4.68, 2.78, 0.6, -0.05, -1.57, -3.5, -4.56, -3.55, 0.0], "expansion_along_the_normal_ang": [0.02, 0.07, 0.13, 0.17, 0.19, 0.19, 0.18, 0.15, 0.1, 0.06, 0.04], "shortest_distance_across_the_plane_ang": ["Cu–Cu 2.53", "Cu–Cu 2.48", "Cu–Cu 2.46", "Cu–Cu 2.45", "Cu–Cu 2.44", "Cu–Cu 2.45", "Cu–Cu 2.44", "Cu–Cu 2.44", "Cu–Cu 2.45", "Cu–Cu 2.50", "Cu–Cu 2.56"]}, "at_the_highest_point_r2SCAN": {"on_the_coarser_mesh_mJ_per_m2": 462, "nearest_inequivalent_atoms": [{"element": "Cu", "height_ang": -1.21, "neighbours_ang": "1 Cu at 2.446, 2 Au at 2.587, 4 Cu at 2.588, 1 Cu at 2.666, 1 Cu at 2.680, 1 Au at 2.691, 1 Cu at 3.014, 1 Au at 3.084", "bader_charge_e": 0.16}, {"element": "Au", "height_ang": -1.21, "neighbours_ang": "1 Cu at 2.537, 6 Cu at 2.588, 2 Cu at 2.664, 1 Cu at 2.676, 1 Au at 3.021, 1 Cu at 3.084", "bader_charge_e": -0.53}, {"element": "Cu", "height_ang": 1.11, "neighbours_ang": "1 Cu at 2.446, 2 Au at 2.587, 4 Cu at 2.588, 1 Cu at 2.666, 1 Cu at 2.680, 1 Au at 2.691, 1 Cu at 3.014, 1 Au at 3.084", "bader_charge_e": 0.16}, {"element": "Cu", "height_ang": 1.12, "neighbours_ang": "1 Cu at 2.446, 2 Au at 2.587, 4 Cu at 2.588, 2 Cu at 2.660, 1 Au at 2.683, 1 Cu at 3.029, 1 Cu at 3.163", "bader_charge_e": 0.15}, {"element": "Au", "height_ang": 1.12, "neighbours_ang": "1 Cu at 2.537, 6 Cu at 2.588, 2 Cu at 2.664, 1 Cu at 2.676, 1 Au at 3.021, 1 Cu at 3.084", "bader_charge_e": -0.53}, {"element": "Cu", "height_ang": 1.21, "neighbours_ang": "1 Au at 2.537, 5 Cu at 2.589, 2 Au at 2.589, 1 Cu at 2.598, 1 Au at 2.608, 1 Cu at 3.163, 1 Cu at 3.171", "bader_charge_e": 0.2}], "cell_ang": [[5.175, 0.0, 0.0], [2.587, 4.482, 0.0], [-0.686, -1.8, 22.121]], "atoms_ang": ["Cu 3.881 3.735 1.040", "Cu 5.175 1.494 1.039", "Cu 6.469 3.735 1.040", "Au 2.587 1.494 1.039", "Cu 3.881 0.747 3.235", "Cu 2.587 2.988 3.233", "Cu 1.294 0.747 3.235", "Au 5.175 2.988 3.232", "Cu 6.469 2.241 5.426", "Cu 2.587 0.000 5.424", "Cu 3.881 2.241 5.426", "Au 5.175 0.000 5.430", "Cu 3.881 3.735 7.636", "Cu 5.175 1.494 7.619", "Cu 6.469 3.735 7.631", "Au 2.587 1.494 7.606", "Cu 3.881 0.747 9.744", "Cu 2.587 2.988 9.835", "Cu 1.294 0.747 9.844", "Au 5.175 2.988 9.839", "Cu 5.783 3.428 12.262", "Cu 1.902 1.188 12.172", "Cu 3.196 3.428 12.162", "Au 4.489 1.188 12.167", "Cu 0.608 0.441 14.370", "Cu 4.489 2.682 14.388", "Cu 3.196 0.441 14.375", "Au 1.902 2.682 14.401", "Cu 3.196 1.935 16.581", "Cu 4.489 -0.306 16.583", "Cu 5.783 1.935 16.580", "Au 1.902 -0.306 16.576", "Cu 3.196 -1.053 18.772", "Cu 1.902 1.188 18.773", "Cu 0.608 -1.053 18.772", "Au 4.489 1.188 18.775", "Cu 0.608 0.441 20.967", "Cu 4.489 2.682 20.967", "Cu 3.196 0.441 20.966", "Au 1.902 2.682 20.967"]}}, "free_path": {"highest_energy_mJ_per_m2": {"r2SCAN": 258, "PBEsol": 260, "RPBE": 205, "LDA": 277, "r2SCAN in VASP": 256}, "agreement": "The methods agree on the sign. They span 72, or 29% of their mean size.", "its_share_of_the_vector": 0.72, "curve_r2SCAN": {"share_of_the_vector": [0.1, 0.2, 0.3, 0.4, 0.5, 0.6, 0.7, 0.72, 0.8, 0.9, 1.0], "energy_mJ_per_m2": [47.8, 130, 169, 153, 145, 201, 255, 258, 233, 147, 92.8], "restoring_stress_GPa": [3.18, 2.63, 0.29, -1.01, 0.95, 2.81, 0.79, 0.13, -2.48, -3.55, 0.0], "expansion_along_the_normal_ang": [0.02, 0.05, 0.06, 0.05, 0.04, 0.07, 0.09, 0.09, 0.08, 0.05, 0.03], "move_to_the_side_ang": [-0.07, -0.25, -0.45, -0.63, -0.72, -0.65, -0.46, -0.42, -0.25, -0.07, 0.01], "shortest_distance_across_the_plane_ang": ["Cu–Cu 2.56", "Cu–Cu 2.55", "Cu–Cu 2.57", "Cu–Cu 2.56", "Cu–Cu 2.60", "Cu–Cu 2.54", "Cu–Cu 2.53", "Cu–Cu 2.53", "Cu–Cu 2.50", "Cu–Cu 2.51", "Cu–Cu 2.57"]}, "at_the_highest_point_r2SCAN": {"on_the_coarser_mesh_mJ_per_m2": 261, "nearest_inequivalent_atoms": [{"element": "Au", "height_ang": -1.16, "neighbours_ang": "1 Cu at 2.571, 1 Cu at 2.580, 2 Cu at 2.590, 2 Cu at 2.599, 1 Cu at 2.606, 2 Cu at 2.624, 1 Cu at 2.635, 1 Au at 2.763, 1 Cu at 3.156", "bader_charge_e": -0.52}, {"element": "Cu", "height_ang": -1.09, "neighbours_ang": "1 Cu at 2.563, 1 Au at 2.571, 2 Cu at 2.588, 1 Au at 2.606, 2 Cu at 2.614, 1 Au at 2.635, 1 Au at 2.658, 2 Cu at 2.668, 1 Cu at 3.107, 1 Cu at 3.210", "bader_charge_e": 0.2}, {"element": "Cu", "height_ang": -1.05, "neighbours_ang": "1 Cu at 2.527, 1 Cu at 2.555, 1 Cu at 2.565, 1 Au at 2.580, 2 Cu at 2.588, 1 Au at 2.599, 1 Cu at 2.620, 1 Cu at 2.686, 1 Au at 2.689, 1 Cu at 2.700, 1 Cu at 3.107", "bader_charge_e": 0.15}, {"element": "Cu", "height_ang": -1.05, "neighbours_ang": "1 Cu at 2.528, 1 Cu at 2.534, 1 Cu at 2.555, 1 Cu at 2.563, 2 Au at 2.590, 1 Cu at 2.612, 1 Cu at 2.620, 1 Au at 2.684, 2 Cu at 2.700, 1 Au at 3.156, 1 Cu at 3.210", "bader_charge_e": 0.15}, {"element": "Cu", "height_ang": 1.13, "neighbours_ang": "1 Cu at 2.528, 1 Cu at 2.556, 1 Cu at 2.565, 1 Au at 2.580, 2 Cu at 2.588, 1 Au at 2.599, 1 Cu at 2.619, 1 Cu at 2.685, 1 Au at 2.688, 1 Cu at 2.700, 1 Cu at 3.107", "bader_charge_e": 0.15}, {"element": "Cu", "height_ang": 1.13, "neighbours_ang": "1 Cu at 2.527, 1 Cu at 2.534, 1 Cu at 2.556, 1 Cu at 2.565, 2 Au at 2.590, 1 Cu at 2.611, 1 Cu at 2.619, 1 Au at 2.684, 2 Cu at 2.700, 1 Au at 3.156, 1 Cu at 3.210", "bader_charge_e": 0.15}], "cell_ang": [[5.175, 0.0, 0.0], [2.587, 4.482, 0.0], [-0.566, -1.163, 22.021]], "atoms_ang": ["Cu 3.880 3.734 1.031", "Cu 5.174 1.493 1.030", "Cu 6.466 3.733 1.031", "Au 2.586 1.493 1.027", "Cu 3.882 0.747 3.222", "Cu 2.587 2.988 3.221", "Cu 1.297 0.749 3.223", "Au 5.174 2.987 3.226", "Cu 6.473 2.243 5.422", "Cu 2.591 0.002 5.419", "Cu 3.881 2.241 5.422", "Au 5.179 0.002 5.408", "Cu 3.884 3.736 7.602", "Cu 5.178 1.496 7.597", "Cu 6.491 3.748 7.605", "Au 2.588 1.494 7.627", "Cu 3.900 0.758 9.818", "Cu 2.614 3.003 9.853", "Cu 1.288 0.744 9.852", "Au 5.211 3.009 9.743", "Cu 3.293 -0.429 12.068", "Cu 1.991 1.807 12.035", "Cu 0.729 -0.416 12.035", "Au 4.569 1.801 12.144", "Cu 0.722 1.074 14.284", "Cu 4.602 3.314 14.289", "Cu 3.289 1.062 14.282", "Au 2.017 3.316 14.260", "Cu 3.307 2.567 16.465", "Cu 4.601 0.326 16.468", "Cu 5.899 2.569 16.465", "Au 2.013 0.326 16.479", "Cu 3.311 -0.419 18.665", "Cu 2.017 1.822 18.666", "Cu 0.720 -0.421 18.664", "Au 4.605 1.822 18.661", "Cu 0.725 1.076 20.856", "Cu 4.606 3.317 20.857", "Cu 3.313 1.076 20.856", "Au 2.019 3.317 20.860"]}}, "energy_at_the_straight_path's_end_mJ_per_m2": {"r2SCAN": 107, "PBEsol": 106, "RPBE": 80.4, "LDA": 119, "r2SCAN in VASP": 107}, "perfect_crystal_r2SCAN": {"space_group": "Pm-3m (221)", "unstrained_cell_to_which_the_indices_refer": {"a_ang": 3.734, "b_ang": 3.734, "c_ang": 3.734, "alpha": 90.0, "beta": 90.0, "gamma": 90.0}, "bulk_modulus_at_fixed_shape_and_sites_GPa": 161, "stress_xx_yy_zz_GPa_tension_positive": [-6.4, -6.4, 0.0], "atoms": [{"element": "Cu", "neighbours_ang": "2 Au at 2.587, 4 Cu at 2.587, 2 Au at 2.654, 4 Cu at 2.654", "bader_charge_e": 0.19}, {"element": "Au", "neighbours_ang": "6 Cu at 2.587, 6 Cu at 2.654", "bader_charge_e": -0.57}]}, "run_times": ["r²SCAN relaxation of the perfect crystal, in our DFT code (4 atoms): 24 s on 8 vCPUs (AMD EPYC).", "a search of paths of slip on the learned potential PET-MAD (24 atoms): 31 s on 16 vCPUs (AMD EPYC).", "r²SCAN single points of the perfect crystal, in our DFT code (40 atoms): 1,094 s on 8 vCPUs (AMD EPYC 9755).", "r²SCAN relaxations and single points along a slip, in our DFT code, 23 runs (40 atoms): 1,119 to 3,534 s each on 16 vCPUs (AMD EPYC 9755, Intel Xeon 6975P-C).", "PBEsol search for the perfect crystal's volume, in our DFT code (4 atoms): 5 s on 8 vCPUs (AMD EPYC).", "PBEsol single points on r²SCAN's structures, in our DFT code (40 atoms): 59 s on one H100.", "RPBE search for the perfect crystal's volume, in our DFT code (4 atoms): 9 s on 8 vCPUs (AMD EPYC).", "RPBE single points on r²SCAN's structures, in our DFT code (40 atoms): 2,326 s on 16 vCPUs (AMD EPYC 9755).", "LDA search for the perfect crystal's volume, in our DFT code (4 atoms): 6 s on 8 vCPUs (AMD EPYC).", "LDA single points on r²SCAN's structures, in our DFT code (40 atoms): 57 s on one H100."]}